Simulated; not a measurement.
{"property": "wetting of a surface by a metal: the energies of its first pseudomorphic layers", "metal": "Mo", "substrate": "W(110)", "series": ["Whole layers on W(110), by the metal", "Whole layers of Mo, by the substrate"], "slab": "The slab was cut from the bulk crystal, and its lowest 2 atoms are held. Its cell has 8 atoms.", "method": "Plane-wave PAW DFT, with a dipole correction, a 17×15 k-mesh and 0.15 eV of Gaussian smearing, from which the energies are extrapolated to none. r²SCAN+rVV10 (cutoff 450 eV) chose the structures. PBEsol (420 eV), rev-vdW-DF2 (420 eV) and RPBE (420 eV) relaxed those again wherever they give a value, with no wider search. Each of these has its own lattice constant. In the DFT code each final energy had a search for lower electronic states with collinear spins, which doesn't try every magnetic order. There is no spin–orbit, zero-point or thermal term, and no vibrations were calculated. The free atom is in each method's lowest state, which needn't be the real atom's.", "search": "Each layer has one atom in the face's smallest cell. It was relaxed from each deep hollow of the best stack so far. Each method then relaxed the best again from a shifted start with no symmetry, while the other places may be saddles. The buried layer began as the first, with its atom and the substrate's top one swapped. The face's smallest cell allows nothing with a longer period, such as a slightly denser or looser layer, a dislocation, a ripple, or an alloy or antiferromagnetic order within a layer, any of which could lie lower. The clean face is unreconstructed too, which favours wetting where the real one reconstructs.", "definitions": "A layer's energy is the best stack's with it less the best without it, for each atom, over the unstrained bulk metal. If the first is negative, a whole layer is lower than large islands on this bare surface, so the metal wets it in equilibrium. If it's positive, this pseudomorphic layer alone doesn't wet.", "known_errors": "This method missed our own mark against measurements. In r²SCAN+rVV10 the first layer's sign gave the observed growth in 29 of 35 pairs, and wrongly said 'wets' in 1 and 'does not wet' in 5, while guessing that metals alone are wetted gets 29. Most of the latter misses are cobalt's. Real growth needn't be in equilibrium, and no nitride or carbide was among those pairs. On twelve of their own faces, metals' layers, which should be zero, were within 0.04 eV of it (about 1% of their cohesive energies). The smallest cell can hold a layer that isn't stable. Growing a stack layer by layer can miss a lower one. ", "layers'_energies_over_the_bulk_metal_eV": {"layer 1": {"r²SCAN+rVV10": -0.21, "PBEsol": -0.18, "rev-vdW-DF2": -0.17, "RPBE": -0.19}, "layer 2": {"r²SCAN+rVV10": -0.02, "PBEsol": -0.01, "rev-vdW-DF2": -0.01, "RPBE": -0.01}, "layer 3": {"r²SCAN+rVV10": -0.02, "PBEsol": -0.01, "rev-vdW-DF2": -0.01, "RPBE": -0.02}}, "agreement_on_the_sign": {"layer 1": "all 4 methods agree", "layer 2": "too close to tell, as a value is within 0.04 eV of zero", "layer 3": "too close to tell, as a value is within 0.04 eV of zero"}, "first_layer's_change_of_the_surface_energy_J_per_m2": {"r²SCAN+rVV10": -0.48, "PBEsol": -0.4, "rev-vdW-DF2": -0.37, "RPBE": -0.41}, "first_layer's_binding_against_free_atoms_eV": {"r²SCAN+rVV10": 6.2, "PBEsol": 7.29, "rev-vdW-DF2": 6.93, "RPBE": 5.84}, "first_layer_buried_under_the_substrate's_top_layer_over_lying_on_it_eV": {"r²SCAN+rVV10": 0.19, "PBEsol": 0.15, "rev-vdW-DF2": 0.14, "RPBE": 0.16}, "free_atom's_unpaired_electrons": {"r²SCAN+rVV10": 6.0, "PBEsol": 6.0, "rev-vdW-DF2": 6.0, "RPBE": 6.0}, "bulk_metal_cohesive_energy_eV": {"r²SCAN+rVV10": 5.99, "PBEsol": 7.12, "rev-vdW-DF2": 6.76, "RPBE": 5.65}, "in_r²SCAN+rVV10": {"surface_cell_ang": [[2.738, 0.0], [1.825, 2.581]], "bulk_metal": "bcc, with a = 3.143 Å", "principal_strains_of_the_layers_percent": {"against its own bcc (110)": [0.6, 0.6]}, "clean_slab": {"work_function_eV": 4.96}, "with 1 layer": {"neighbours_beneath_from_the_first_layer_up": ["2 W at 2.65 Å and 2 W at 3.09 Å, and straight above W at a depth of 4.38 Å"], "bader_charges_from_the_first_layer_up_e": [-0.03], "Hirshfeld_moments_from_the_first_layer_up_muB": [0.0], "top_layer's_d_band_centre_within_-10_to_8_eV_of_the_Fermi_level_eV": -0.18, "work_function_eV": 4.66, "atoms_ang": ["W 0.000 0.000 2.000", "W 0.913 1.291 4.236", "W 0.001 0.000 6.475", "W 0.914 1.291 8.709", "W 0.002 0.001 10.945", "W 0.915 1.292 13.178", "W 0.002 0.001 15.414", "W 0.915 1.292 17.659", "Mo 1.827 2.582 19.790"]}, "with 2 layers": {"neighbours_beneath_from_the_first_layer_up": ["2 W at 2.74 Å and 2 W at 3.16 Å, and straight above W at a depth of 4.48 Å", "2 Mo at 2.64 Å and 2 Mo at 3.08 Å, and straight above W at a depth of 4.35 Å"], "bader_charges_from_the_first_layer_up_e": [0.11, -0.08], "Hirshfeld_moments_from_the_first_layer_up_muB": [0.0, 0.0], "top_layer's_d_band_centre_within_-10_to_8_eV_of_the_Fermi_level_eV": -0.19, "work_function_eV": 4.67, "atoms_ang": ["W 0.000 0.000 2.000", "W 0.913 1.291 4.236", "W 0.001 0.000 6.475", "W 0.916 1.291 8.710", "W 0.005 0.000 10.949", "W 0.920 1.291 13.182", "W 0.007 0.000 15.418", "W 0.920 1.292 17.655", "Mo 1.833 2.582 19.894", "Mo 2.745 3.872 22.007"]}, "with 3 layers": {"neighbours_beneath_from_the_first_layer_up": ["2 W at 2.73 Å, 1 W at 3.15 Å and 1 W at 3.16 Å, and straight above W at a depth of 4.46 Å", "1 Mo at 2.73 Å, 1 Mo at 2.74 Å and 2 Mo at 3.16 Å, and straight above W at a depth of 4.46 Å", "2 Mo at 2.63 Å and 2 Mo at 3.07 Å, and straight above Mo at a depth of 4.34 Å"], "bader_charges_from_the_first_layer_up_e": [0.05, 0.06, -0.07], "Hirshfeld_moments_from_the_first_layer_up_muB": [0.0, 0.0, 0.0], "top_layer's_d_band_centre_within_-10_to_8_eV_of_the_Fermi_level_eV": -0.17, "work_function_eV": 4.66, "atoms_ang": ["W 0.000 0.000 2.000", "W 0.913 1.291 4.236", "W 0.000 0.001 6.475", "W 0.913 1.292 8.709", "W 0.001 0.002 10.948", "W 0.914 1.294 13.182", "W 0.002 0.004 15.417", "W 0.915 1.295 17.652", "Mo 1.827 2.587 19.879", "Mo 2.741 3.879 22.110", "Mo 3.653 5.170 24.214"]}, "with the buried layer": {"top_atoms_ang": ["W 0.910 1.288 13.180", "W -0.003 -0.002 15.414", "Mo 0.910 1.289 17.652", "W 1.822 2.580 19.791"]}}, "run_times": ["r²SCAN+rVV10 relaxation of a bulk metal in the DFT code, 2 runs (1 atoms): 9 s each on 8 vCPUs (AMD EPYC).", "r²SCAN+rVV10 relaxation of a clean slab (8 atoms): 81 s on 16 vCPUs (AMD EPYC).", "r²SCAN+rVV10 relaxation of whole layers, with the search for lower states, in the DFT code, 8 runs (9 to 11 atoms): 170 to 253 s each on 8 vCPUs (AMD EPYC).", "r²SCAN+rVV10 relaxation of whole layers from a shifted start, with no symmetry, in the DFT code, 4 runs (9 to 11 atoms): 51 to 77 s each on 8 vCPUs (AMD EPYC).", "PBEsol relaxation of a bulk metal in the DFT code, 2 runs (1 atoms): 7 to 8 s each on 8 vCPUs (AMD EPYC).", "PBEsol relaxation of a clean slab (8 atoms): 12 s on 16 vCPUs (AMD EPYC).", "PBEsol relaxation of whole layers, with the search for lower states, in the DFT code, 4 runs (9 to 11 atoms): 73 to 99 s each on 8 vCPUs (AMD EPYC).", "PBEsol relaxation of whole layers from a shifted start, with no symmetry, in the DFT code, 4 runs (9 to 11 atoms): 29 to 63 s each on 8 vCPUs (AMD EPYC).", "rev-vdW-DF2 relaxation of a bulk metal in the DFT code, 2 runs (1 atoms): 7 to 12 s each on 8 vCPUs (AMD EPYC).", "rev-vdW-DF2 relaxation of a clean slab (8 atoms): 13 s on 16 vCPUs (AMD EPYC).", "rev-vdW-DF2 relaxation of whole layers, with the search for lower states, in the DFT code, 4 runs (9 to 11 atoms): 82 to 115 s each on 8 vCPUs (AMD EPYC).", "rev-vdW-DF2 relaxation of whole layers from a shifted start, with no symmetry, in the DFT code, 4 runs (9 to 11 atoms): 39 to 55 s each on 8 vCPUs (AMD EPYC).", "RPBE relaxation of a bulk metal in the DFT code, 2 runs (1 atoms): 7 s each on 8 vCPUs (AMD EPYC).", "RPBE relaxation of a clean slab (8 atoms): 15 s on 16 vCPUs (AMD EPYC).", "RPBE relaxation of whole layers, with the search for lower states, in the DFT code, 4 runs (9 to 11 atoms): 76 to 107 s each on 8 vCPUs (AMD EPYC).", "RPBE relaxation of whole layers from a shifted start, with no symmetry, in the DFT code, 4 runs (9 to 11 atoms): 33 to 78 s each on 8 vCPUs (AMD EPYC).", "r²SCAN+rVV10 single point of a clean slab, with the search for lower states, in the DFT code (8 atoms): 69 s on 16 vCPUs (AMD EPYC).", "r²SCAN+rVV10 states of a free atom in the DFT code (1 atoms): 25 s on 8 vCPUs (AMD EPYC).", "PBEsol single point of a clean slab, with the search for lower states, in the DFT code (8 atoms): 36 s on 16 vCPUs (AMD EPYC).", "PBEsol states of a free atom in the DFT code (1 atoms): 10 s on 8 vCPUs (AMD EPYC).", "rev-vdW-DF2 single point of a clean slab, with the search for lower states, in the DFT code (8 atoms): 37 s on 16 vCPUs (AMD EPYC).", "rev-vdW-DF2 states of a free atom in the DFT code (1 atoms): 18 s on 8 vCPUs (AMD EPYC).", "RPBE single point of a clean slab, with the search for lower states, in the DFT code (8 atoms): 39 s on 16 vCPUs (AMD EPYC).", "RPBE states of a free atom in the DFT code (1 atoms): 9 s on 8 vCPUs (AMD EPYC)."]}